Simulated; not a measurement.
{"series": "Selective deposition: MoCl₅ [molybdenum pentachloride] on a layer of EtOH [ethanol] on each surface", "what_changes": "the surface", "about": "These values are gathered from the members' own records, and the series may have further members that aren't given here. A pair of members is compared in the methods that have both. The methods disagree on it if two put it in opposite orders, each by more than any stated margin, and it's otherwise too close to tell if one is within that margin. Signs are counted likewise. A percentage is null where the mean size is within the margin. Agreement between methods doesn't show that they're right.", "quantities": [{"quantity": "the whole precursor's adsorption energy on the full layer, in eV", "methods_and_checks": ["Plane-wave PAW DFT on slabs in the DFT code. Learned potentials proposed the structures, r²SCAN+rVV10 converged them, and any other method is a single point on those. Energies have no zero-point terms. Each member has the fastest of its searched reactions, by transition-state theory at 250 °C and 10 Pa, so the sort can change along the series. A product can fall back until its by-product leaves, or until a further step uses it up, which is assumed to take a second. An H atom that splits off an arriving molecule on a metal is assumed not to return. The layer is one packing in a small periodic cell, on an ideal slab, and a missing molecule repeats in every cell. A real layer has a range of gaps, and boundaries and dirt, and can spread aside to make room. A co-reactant can also change it, as by hydrolysing a silane's remaining ligands. So these numbers don't say whether a real film grows. No barrier in a layer has been checked against a measurement. Forty cases on layers were searched again, from another seed and with twice the effort. In r²SCAN+rVV10, 76 bound states moved by 0.06 eV on average (5% of the binding), and three were lower by 0.2 to 0.9 eV. 126 reactions' tops moved by 0.15 eV (13% of their mean distance from the gas's level): 12 were lower by 0.2 to 1.3 eV, and 14 higher by 0.2 to 1.0. So the fastest rate at 250 °C moved over a hundredfold on 17 of 75 faces. Both searches share their potentials and their rules for sites, and can miss the same path. These are calculated steps on ideal slabs, and no forecast of whether or where a film grows, even where the methods agree. A rule that we built on such steps called 22 of 50 published cases of selective deposition rightly (44%), where always saying “no selectivity” gets 25."], "members": [{"member": "Cu₂O(100) with 5.6 bridging OH per nm² (a model of copper's native oxide)", "note": "It's held by a transfer of charge, with no bond, and so this depends on its coverage.", "r²SCAN+rVV10": -1.11, "rev-vdW-DF2": -0.85, "optB88-vdW": -1.08, "HSE06-D3(BJ)": -0.8}, {"member": "a disordered RuO₂ layer on Ru(0001), with 3.8 OH per nm² (a model of ruthenium's native oxide)", "note": "It's held by a transfer of charge, with no bond, and so this depends on its coverage.", "r²SCAN+rVV10": -1.11, "rev-vdW-DF2": -0.76, "optB88-vdW": -1.02}, {"member": "amorphous Al₂O₃ with 7.2 OH per nm²", "r²SCAN+rVV10": -1.02, "rev-vdW-DF2": -0.8, "optB88-vdW": -1.13, "HSE06-D3(BJ)": -0.99}, {"member": "amorphous HfO₂ with 6.7 OH per nm²", "r²SCAN+rVV10": -0.69, "rev-vdW-DF2": -0.62, "optB88-vdW": -0.91, "HSE06-D3(BJ)": -0.77}, {"member": "amorphous MoO₃ with 4.1 OH per nm² (a model of molybdenum's native oxide)", "r²SCAN+rVV10": -1.62, "rev-vdW-DF2": -1.31, "optB88-vdW": -1.56, "HSE06-D3(BJ)": -1.3}, {"member": "amorphous SiO₂ with 4.1 OH per nm²", "r²SCAN+rVV10": -0.63, "rev-vdW-DF2": -0.55, "optB88-vdW": -0.85, "HSE06-D3(BJ)": -0.81}, {"member": "amorphous Ta₂O₅ with 4.7 OH per nm²", "note": "It binds more strongly beyond a barrier to its entry.", "r²SCAN+rVV10": -0.56, "rev-vdW-DF2": -0.47, "optB88-vdW": -0.7, "HSE06-D3(BJ)": -0.66}, {"member": "amorphous TiO₂ with 4.1 OH per nm²", "r²SCAN+rVV10": -1.54, "rev-vdW-DF2": -1.28, "optB88-vdW": -1.53, "HSE06-D3(BJ)": -1.6}, {"member": "amorphous WO₃ with 4.1 OH per nm² (a model of tungsten's native oxide)", "r²SCAN+rVV10": -1.08, "rev-vdW-DF2": -0.86, "optB88-vdW": -1.14, "HSE06-D3(BJ)": -1.11}, {"member": "bare C54-TiSi₂(001)", "note": "It's held by a transfer of charge, with no bond, and so this depends on its coverage.", "r²SCAN+rVV10": -1.52, "rev-vdW-DF2": -1.25, "optB88-vdW": -1.45}, {"member": "bare Co(0001)", "note": "It binds more strongly beyond a barrier to its entry. It's held by a transfer of charge, with no bond, and so this depends on its coverage.", "r²SCAN+rVV10": -1.9, "rev-vdW-DF2": -1.49, "optB88-vdW": -1.74}, {"member": "bare Cu(111)", "r²SCAN+rVV10": -3.3, "rev-vdW-DF2": -2.1, "optB88-vdW": -2.29}, {"member": "bare Mo(110)", "note": "It's held by a transfer of charge, with no bond, and so this depends on its coverage.", "r²SCAN+rVV10": -2.65, "rev-vdW-DF2": -2.12, "optB88-vdW": -2.4}, {"member": "bare Pt(111)", "r²SCAN+rVV10": -1.5, "rev-vdW-DF2": -0.79, "optB88-vdW": -0.92}, {"member": "bare Ru(0001)", "note": "It binds more strongly beyond a barrier to its entry. It's held by a transfer of charge, with no bond, and so this depends on its coverage.", "r²SCAN+rVV10": -1.75, "rev-vdW-DF2": -1.43, "optB88-vdW": -1.66}, {"member": "bare TiN(100)", "note": "It's held by a transfer of charge, with no bond, and so this depends on its coverage.", "r²SCAN+rVV10": -1.58, "rev-vdW-DF2": -1.23, "optB88-vdW": -1.48}, {"member": "bare W(110)", "note": "It's held by a transfer of charge, with no bond, and so this depends on its coverage.", "r²SCAN+rVV10": -2.15, "rev-vdW-DF2": -1.69, "optB88-vdW": -1.95}, {"member": "bare cubic TaN(100), distorted", "note": "It's held by a transfer of charge, with no bond, and so this depends on its coverage. Our TaN(100) has only three planes, which may be too few. ", "r²SCAN+rVV10": -1.61, "rev-vdW-DF2": -1.21, "optB88-vdW": -1.51}, {"member": "wurtzite CoO(0001) with 5.7 bridging OH per nm² (a model of cobalt's native oxide)", "note": "It's held by a transfer of charge, with no bond, and so this depends on its coverage. On the cobalt oxide, rev-vdW-DF2 and optB88-vdW nearly close the slab's gap (to 0.1 and 0.2 eV, against 0.9 in r²SCAN+rVV10 and 2.6 in HSE06-D3(BJ)), so their values there deserve less trust. For two layers' loss by heat they put the products 0.4 to 1.1 eV (18 to 36%) below r²SCAN+rVV10's, where HSE06-D3(BJ) put them 0.3 eV above.", "r²SCAN+rVV10": -1.38, "rev-vdW-DF2": -1.17, "optB88-vdW": -1.37, "HSE06-D3(BJ)": -0.76}]}, {"quantity": "the energy of the fastest reaction's top on the full layer, from the reactants, in eV"}, {"quantity": "the whole precursor's adsorption energy on the layer with one molecule missing, in eV", "methods_and_checks": ["Plane-wave PAW DFT on slabs in the DFT code. Learned potentials proposed the structures, r²SCAN+rVV10 converged them, and any other method is a single point on those. Energies have no zero-point terms. Each member has the fastest of its searched reactions, by transition-state theory at 250 °C and 10 Pa, so the sort can change along the series. A product can fall back until its by-product leaves, or until a further step uses it up, which is assumed to take a second. An H atom that splits off an arriving molecule on a metal is assumed not to return. The layer is one packing in a small periodic cell, on an ideal slab, and a missing molecule repeats in every cell. A real layer has a range of gaps, and boundaries and dirt, and can spread aside to make room. A co-reactant can also change it, as by hydrolysing a silane's remaining ligands. So these numbers don't say whether a real film grows. No barrier in a layer has been checked against a measurement. Forty cases on layers were searched again, from another seed and with twice the effort. In r²SCAN+rVV10, 76 bound states moved by 0.06 eV on average (5% of the binding), and three were lower by 0.2 to 0.9 eV. 126 reactions' tops moved by 0.15 eV (13% of their mean distance from the gas's level): 12 were lower by 0.2 to 1.3 eV, and 14 higher by 0.2 to 1.0. So the fastest rate at 250 °C moved over a hundredfold on 17 of 75 faces. Both searches share their potentials and their rules for sites, and can miss the same path. These are calculated steps on ideal slabs, and no forecast of whether or where a film grows, even where the methods agree. A rule that we built on such steps called 22 of 50 published cases of selective deposition rightly (44%), where always saying “no selectivity” gets 25."], "members": [{"member": "Cu₂O(100) with 5.6 bridging OH per nm² (a model of copper's native oxide)", "r²SCAN+rVV10": -1.93, "rev-vdW-DF2": -1.1, "optB88-vdW": -1.41, "HSE06-D3(BJ)": -1.79}, {"member": "a disordered RuO₂ layer on Ru(0001), with 3.8 OH per nm² (a model of ruthenium's native oxide)", "r²SCAN+rVV10": -1.29, "rev-vdW-DF2": -0.94, "optB88-vdW": -1.2}, {"member": "amorphous Al₂O₃ with 7.2 OH per nm²", "r²SCAN+rVV10": -0.94, "rev-vdW-DF2": -0.8, "optB88-vdW": -1.1, "HSE06-D3(BJ)": -0.96}, {"member": "amorphous HfO₂ with 6.7 OH per nm²", "r²SCAN+rVV10": -0.7, "rev-vdW-DF2": -0.62, "optB88-vdW": -0.91, "HSE06-D3(BJ)": -0.77}, {"member": "amorphous MoO₃ with 4.1 OH per nm² (a model of molybdenum's native oxide)", "r²SCAN+rVV10": -1.62, "rev-vdW-DF2": -1.34, "optB88-vdW": -1.57, "HSE06-D3(BJ)": -1.33}, {"member": "amorphous SiO₂ with 4.1 OH per nm²", "r²SCAN+rVV10": -1.08, "rev-vdW-DF2": -0.94, "optB88-vdW": -1.16, "HSE06-D3(BJ)": -1.12}, {"member": "amorphous Ta₂O₅ with 4.7 OH per nm²", "note": "It binds more strongly beyond a barrier to its entry.", "r²SCAN+rVV10": -1.17, "rev-vdW-DF2": -0.95, "optB88-vdW": -1.21, "HSE06-D3(BJ)": -1.27}, {"member": "amorphous TiO₂ with 4.1 OH per nm²", "r²SCAN+rVV10": -1.53, "rev-vdW-DF2": -1.3, "optB88-vdW": -1.52, "HSE06-D3(BJ)": -1.57}, {"member": "amorphous WO₃ with 4.1 OH per nm² (a model of tungsten's native oxide)", "r²SCAN+rVV10": -1.06, "rev-vdW-DF2": -0.86, "optB88-vdW": -1.11, "HSE06-D3(BJ)": -1.14}, {"member": "bare C54-TiSi₂(001)", "r²SCAN+rVV10": -2.66, "rev-vdW-DF2": -2.19, "optB88-vdW": -2.5}, {"member": "bare Co(0001)", "r²SCAN+rVV10": -3.85, "rev-vdW-DF2": -2.97, "optB88-vdW": -3.09}, {"member": "bare Cu(111)", "r²SCAN+rVV10": -3.89, "rev-vdW-DF2": -2.66, "optB88-vdW": -2.83}, {"member": "bare Mo(110)", "r²SCAN+rVV10": -5.56, "rev-vdW-DF2": -4.86, "optB88-vdW": -4.8}, {"member": "bare Pt(111)", "r²SCAN+rVV10": -1.86, "rev-vdW-DF2": -1.23, "optB88-vdW": -1.46}, {"member": "bare Ru(0001)", "r²SCAN+rVV10": -4.93, "rev-vdW-DF2": -4.15, "optB88-vdW": -4.25}, {"member": "bare TiN(100)", "r²SCAN+rVV10": -3.1, "rev-vdW-DF2": -2.02, "optB88-vdW": -2.42}, {"member": "bare W(110)", "note": "It binds more strongly beyond a barrier to its entry. It's held by a transfer of charge, with no bond, and so this depends on its coverage.", "r²SCAN+rVV10": -2.43, "rev-vdW-DF2": -1.76, "optB88-vdW": -2.0}, {"member": "bare cubic TaN(100), distorted", "note": "It's held by a transfer of charge, with no bond, and so this depends on its coverage. Our TaN(100) has only three planes, which may be too few. ", "r²SCAN+rVV10": -1.82, "rev-vdW-DF2": -1.39, "optB88-vdW": -1.68}, {"member": "wurtzite CoO(0001) with 5.7 bridging OH per nm² (a model of cobalt's native oxide)", "note": "It binds more strongly beyond a barrier to its entry. It's held by a transfer of charge, with no bond, and so this depends on its coverage. On the cobalt oxide, rev-vdW-DF2 and optB88-vdW nearly close the slab's gap (to 0.1 and 0.2 eV, against 0.9 in r²SCAN+rVV10 and 2.6 in HSE06-D3(BJ)), so their values there deserve less trust. For two layers' loss by heat they put the products 0.4 to 1.1 eV (18 to 36%) below r²SCAN+rVV10's, where HSE06-D3(BJ) put them 0.3 eV above.", "r²SCAN+rVV10": -1.59, "rev-vdW-DF2": -1.08, "optB88-vdW": -1.34, "HSE06-D3(BJ)": -1.2}]}, {"quantity": "the energy of the fastest reaction's top on the layer with one molecule missing, from the reactants, in eV"}]}